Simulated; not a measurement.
{"series": "Adsorption of the hydrides of C, N, O and F on fluorinated α-Al₂O₃(1-102), with 8.2 terminal F and 8.2 bridging F per nm²", "what_changes": "the element", "about": "These values are gathered from the members' own records, and the series may have further members that aren't given here. A pair of members is compared in the methods that have both. The methods disagree on it if two put it in opposite orders, each by more than any stated margin, and it's otherwise too close to tell if one is within that margin. Signs are counted likewise. A percentage is null where the mean size is within the margin. Agreement between methods doesn't show that they're right.", "quantities": [{"quantity": "adsorption energy, in eV", "methods_and_checks": ["Plane-wave PAW DFT, with one adsorbate in a periodic slab's cell. A learned potential proposed the poses, r²SCAN+rVV10 relaxed the best, and the other functionals took its lowest structure, which they relaxed again on metals and left as it was elsewhere, so another form may be lower in them. Each value is for the lowest structure found in which the adsorbate stays whole, counted from the clean slab and the free adsorbate, and is negative for binding. A member that reacted in every start, or in effect in its lowest structure, is missing. Reactions weren't searched for and no barrier was calculated, so a member with no remark on a lower product may be only metastable too. Members can also differ in their cell, as each one's coverage shows, and unlike surfaces in their slab's thickness and in how fully they're ended."], "members": [{"member": "CH4", "note": "0.8 per nm²; C bonded to the surface's Al at 2.36 Å, with 2 Al–O and 1 Al–F bonds of the slab opened; counted from a metastable form of the clean slab; its class is unchecked against measurements; its own record has a doubt. It lies below a loosely held pose only in r²SCAN+rVV10 and ωB97M-V, and is 15 to 38% less bound than that in the other three functionals.", "r²SCAN+rVV10": -0.21, "rev-vdW-DF2": -0.08, "RPBE-D3": -0.08, "HSE06-D3": -0.11, "ωB97M-V": -0.2}, {"member": "NH3", "note": "0.8 per nm²; N bonded to the surface's Al at 1.95 Å, hydrogen-bonded, with 2 Al–O and 1 Al–F bonds of the slab opened; counted from a metastable form of the clean slab; its class is unchecked against measurements", "r²SCAN+rVV10": -2.35, "rev-vdW-DF2": -2.16, "RPBE-D3": -2.06, "HSE06-D3": -2.27, "ωB97M-V": -2.32}, {"member": "H2O", "note": "0.8 per nm²; O bonded to the surface's Al at 1.85 Å, hydrogen-bonded, with 2 Al–O and 1 Al–F bonds of the slab opened; counted from a metastable form of the clean slab; its class is unchecked against measurements", "r²SCAN+rVV10": -1.96, "rev-vdW-DF2": -1.75, "RPBE-D3": -1.59, "HSE06-D3": -1.82, "ωB97M-V": -1.9}, {"member": "HF", "note": "0.8 per nm²; F bonded to the surface's Al at 1.78 Å, hydrogen-bonded, with 1 F–H bond much stretched, with 2 Al–O and 1 Al–F bonds of the slab opened; counted from a metastable form of the clean slab; its class is unchecked against measurements; its own record has a doubt", "r²SCAN+rVV10": -1.49, "rev-vdW-DF2": -1.29, "RPBE-D3": -1.09, "HSE06-D3": -1.3, "ωB97M-V": -1.37}], "agreement": {"margin": 0.05, "all methods": {"on_each_member's_sign": {"agree": 4, "disagree": 0}, "on_each_pair's_order": {"agree": 6, "disagree": 0}}, "rev-vdW-DF2 against r²SCAN+rVV10": {"on_each_member's_sign": {"agree": 4, "disagree": 0}, "on_each_pair's_order": {"agree": 6, "disagree": 0}, "mean_difference": 0.182, "mean_absolute_difference_as_percent_of_the_mean_size": 12.1, "mean_absolute_difference_in_changes_between_members_as_percent_of_their_mean_size": 3.6}, "RPBE-D3 against r²SCAN+rVV10": {"on_each_member's_sign": {"agree": 4, "disagree": 0}, "on_each_pair's_order": {"agree": 6, "disagree": 0}, "mean_difference": 0.297, "mean_absolute_difference_as_percent_of_the_mean_size": 19.8, "mean_absolute_difference_in_changes_between_members_as_percent_of_their_mean_size": 12.9}, "HSE06-D3 against r²SCAN+rVV10": {"on_each_member's_sign": {"agree": 4, "disagree": 0}, "on_each_pair's_order": {"agree": 6, "disagree": 0}, "mean_difference": 0.127, "mean_absolute_difference_as_percent_of_the_mean_size": 8.5, "mean_absolute_difference_in_changes_between_members_as_percent_of_their_mean_size": 5.4}, "ωB97M-V against r²SCAN+rVV10": {"on_each_member's_sign": {"agree": 4, "disagree": 0}, "on_each_pair's_order": {"agree": 6, "disagree": 0}, "mean_difference": 0.055, "mean_absolute_difference_as_percent_of_the_mean_size": 3.7, "mean_absolute_difference_in_changes_between_members_as_percent_of_their_mean_size": 5.2}}}]}